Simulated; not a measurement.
{"formula": "Cu3SnO4", "space_group": "I-42m", "property": "orbital make-up of the electronic states", "method": {"name": "r²SCAN+U (U = 3 eV on Cu), with Löwdin's projections of the states", "program": "our DFT code", "known_error": "In our tests on eleven compounds of Cr to Ni, VASP's U, which acts on other orbitals than our DFT code's, gave the d states 1 to 9 points more of the valence edge, in one made the lowest empty state another band's, and moved the d states' centre up by up to 0.4 eV and the anion's p down by up to 0.6 in the five where those were compared, while another choice of orbitals often changes a share by 10 to 60% of itself."}, "notes": ["Our DFT code projects the states on free atoms' orbitals, made orthogonal by Löwdin's method, and our own script averages over energy, so counts and shares are approximate.", "A shell's centre is the mean energy of the middle 80% of its filled states, over all its element's atoms, and its marks are the means around their 10% and 90% points. Its count includes its share of the bonds, so a formally empty shell has one too.", "What a shell has below the lowest energy that is counted, as in the 2s bands of N, O and F, is left out, so its count can be short.", "Energies are from the Fermi level, and states are counted down to −12 eV, or −17 for Sn 5s. A shell may have gaps between its marks, so its centre is a mean and needn't be a level. Weight in a distant band can pull a mark far out, and the centre too.", "The U lowers the filled states of the shell that it acts on and raises the empty ones, so these figures depend on its size.", "Densities of states are of both spins, and are converged to about 5%, except beside narrow peaks and in dips. Those at the Fermi level are averaged over about 0.1 eV, so beside a steep edge they take in its tail.", "The rest of the states lies in shells that aren't named, such as most elements' outer s, or in no orbital, as between the atoms. Most metals' empty p shells aren't projected on, so their neighbours' counts and shares take in part of that weight.", "These states are calculated without spin–orbit coupling, which would split Sn 5p.", "The remaining notes are on the crystal's structure and ground state.", "r²SCAN+U can choose the wrong magnetic order, or give one to a crystal that really has none."], "caution": "The crystal's structure or ground state is in some doubt; see the notes after the results.", "values": {"filled_shells": {"Cu 3d": {"electrons_per_atom": 9.6, "centre_eV": -2.17, "lower_mark_eV": -5.1, "upper_mark_eV": -0.6}, "Sn 5s": {"electrons_per_atom": 0.7, "centre_eV": -7.89, "lower_mark_eV": -8.2, "upper_mark_eV": -3.7}, "Sn 5p": {"electrons_per_atom": 1.0, "centre_eV": -5.47, "lower_mark_eV": -6.5, "upper_mark_eV": -1.8}, "O 2p": {"electrons_per_atom": 5.1, "centre_eV": -4.61, "lower_mark_eV": -6.6, "upper_mark_eV": -1.3}}, "states_at_the_fermi_level_per_eV_per_atom": 0.19, "mean_states_per_eV_per_atom_in_ranges_from_the_fermi_level": {"−1.5 to 0 eV": 1.17, "−0.3 to 0 eV": 0.36, "0 to 0.3 eV": 0.32, "0 to 1.5 eV": 0.13}, "shares_at_the_fermi_level_percent": {"Cu 3d": 67, "O 2p": 27, "Sn 5s": 1, "Sn 5p": 1, "the rest": 4}, "states_at_the_fermi_level_per_eV_per_atom_of_its_element": {"Cu 3d": 0.34, "Sn 5s": 0.009, "Sn 5p": 0.008, "O 2p": 0.1}}, "structure": {"cell": {"a": 4.77, "c": 8.992}, "sites": [["Cu", "2a", 0, 0, 0], ["Cu", "4d", 0, 0.5, 0.25], ["Sn", "2b", 0, 0, 0.5], ["O", "8i", 0.2522, 0.2522, 0.1164]], "relaxed_in": "r²SCAN+U (U = 3 eV on Cu)", "starting_structure": "a guess, made by putting other elements into a known structure and scaling its cell"}, "ground_state": {"method": "r²SCAN+U", "program": "our DFT code", "energy_above_hull_meV_per_atom": 272, "magnetic_order": "ferromagnetic", "kind_of_order_is_decided_in_this_method": false}, "notes_on_the_results": {"notes": ["Within 1.5 eV of the Fermi level the density of states, per eV and atom and averaged over about 0.1 eV, is highest (2.22) at the lower end of that range. Within 1.5 eV of the Fermi level it is lowest (0.045) at +0.70 eV.", "The remaining notes are on the crystal's structure and ground state.", "The magnetic order is undecided, since the lowest states are too close to rank with confidence.", "The electrons with a U may settle in several states, and this is the lowest that a search found in this cell.", "The crystal comes out as a metal with its U, which suits insulators: a U favours moments, and an order of charges or orbitals that would open a gap can be missed."]}, "run_times": {"this_property": ["Our DFT code, r²SCAN+U single point with density of states (8 atoms, 9×9×9 k-mesh, 16×16×16 k-mesh for the density of states, spin-polarised): 52 s on 16 vCPUs (AMD EPYC)."]}}